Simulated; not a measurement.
{"reaction": "TaI5 + CH3OH → Ta(CH3O)I4 + HI", "what": "Protolysis in the gas: the CH3O of CH3OH takes the place of I on Ta, and that leaves with its H.", "about": "One reaction of two uncharged molecules in the gas. The first is a precursor for atomic layer or chemical vapour deposition, a fragment of one or the product of its earlier exchanges, and the other a co-reactant, etchant, by-product or radical that it may meet. Such reactions run where doses overlap, and are only analogues of those on a surface. The reaction was listed by rule, so the same pair may react faster in another way, and its molecules may never have been made. Each is taken as a monomer, though some, such as BH3 and many of Al's, dimerise. Formulas show which atoms are joined, and no multiple bonds.", "method": {"program": "PySCF 2.15.1, in Gaussian basis sets with density fitting. Elements beyond Kr have scalar-relativistic core potentials, and lighter ones no relativity.", "search": "The learned potential OrbMol-v2 searched each molecule's shapes, conformers and spins. It sought the path from random guesses with the bonds half made, and by drawing the free molecules together, and followed each saddle down on both sides. Isomers of one complex are taken to interconvert freely.", "structures": "The lowest few forms of each molecule and the lowest path's saddles were relaxed in ωB97X-D3(BJ), in def2-TZVP with def2-SVP on C and H. So were that path's intermediates, and the reactants' complex and the deepest one where the potential binds them by over 34 kJ/mol, in one whole spin. That functional also gave the harmonic vibrations (by finite differences), the dipoles, the Mayer bond orders and the Hirshfeld charges, whose free atoms are spherical, spin-restricted Hartree–Fock ones.", "energies": "Single points on those structures in def2-TZVPD, with no counterpoise correction. ωB97M-V is the main method, and each molecule has the spin that is lowest in it. Open shells are unrestricted, and so is a singlet saddle, pair's complex or molecule with a partly filled d shell, where ωB97X-D3(BJ) finds that lower. Those states were tested for stability only in that functional, from which the others start. The d⁰ molecules of Cr, Ru and Os were tested too, unless a doubt says otherwise, but are taken as open shells only where all four functionals prefer that by 8 kJ/mol or more, since exact exchange favours it. Other singlet molecules are restricted and untested. r²SCAN has no exact exchange, and usually puts barriers too low. Spin–orbit coupling is left out, but for the levels of free O, OH and halogen atoms, which are from separate first-order PBE0 runs in our DFT code.", "CCSD(T)": "On restricted Hartree–Fock orbitals with a frozen core, in def2-TZVPP, plus MP2's change on going to def2-QZVPP. It isn't extrapolated to a complete basis. Transition metals' outer s and p shells, and the d shells of Ga to Br and In to I, are correlated in these valence bases with no counterpoise correction, which overbinds their saddles and complexes (by up to 26 kJ/mol, or 39%, in a few tests in MP2).", "thermal_terms": "Ideal gases at 1 bar, of rigid rotors with unscaled harmonic vibrations, each in one conformer. The entropy of modes under about 100 cm⁻¹ is damped by Grimme's formula. All the methods share these terms.", "rates": "Transition-state theory from the free reactants over each saddle, with Eckart's tunnelling. That is in series with their meeting, as hard spheres 5 Å across, and with the products' parting, by detailed balance with such a meeting (or for a single product, with its falling apart at kT/h). They're forward rates, in the limit of high pressure, with any complex in a steady state. An error of 10 kJ/mol changes one eightfold at 300 °C. The shared entropies' error can be tenfold too, and isn't in the spread."}, "known_errors": ["Against measurements on small molecules, ωB97M-V missed three of our five marks. Its reaction enthalpies are off by 7 kJ/mol on average (8%) in 27 cases with no transition metal, which passed, and by 20 (24%) in 14 with one, which missed. Its 16 rates of abstraction are off threefold on average, which passed. Its 12 other rates are off twentyfold, and their changes between like cases by 106%, which missed. The worst are its only two of transition metals: Ti(NMe2)4 with NH3 is ten million times too slow, for no known reason, and Fe(CO)4 with H2, which changes spin, 20,000 times too fast. Its 20 activation energies are off by 7 kJ/mol (42%), which missed. In that order CCSD(T), which lacks that Ti case, is off by 6%, 16%, elevenfold, eightfold and 21%. Four more cases have no calculated rate. Nearly all the rates are of silanes and germanes, and none is of Mo, W, Ru, Rh or Ir, nor of an exchange between centres, a silylation, an addition to an oxo or a transfer of O.", "In 47 random cases with a rate, most of them small, a separate search from other random starts gave one over ten times higher in 1 (2%), by 300,000 times, and over ten times lower in 2.", "DFT refines only the potential's lowest saddle for a stage, unless that fails. "], "molecules": {"TaI5": {"spin": "singlet", "reacting_bonds": ["Ta–I 2.61 Å, order 1.26"], "charges_e": ["Ta +0.34"], "dipole_D": 0.01, "symmetry_number": 6}, "CH3OH": {"spin": "singlet", "reacting_bonds": ["H–O 0.96 Å, order 0.98"], "dipole_D": 1.78, "symmetry_number": 1}, "Ta(CH3O)I4": {"spin": "singlet", "reacting_bonds": ["Ta–O 1.84 Å, order 1.28"], "charges_e": ["Ta +0.44"], "dipole_D": 3.82, "symmetry_number": 1}, "HI": {"spin": "singlet", "reacting_bonds": ["H–I 1.61 Å, order 0.99"], "dipole_D": 0.51, "symmetry_number": 1}}, "reaction_enthalpy_at_298_K_kJ_mol": {"ωB97M-V": -67.0, "PW6B95-D3(BJ)": -45.6, "PBE0-D3(BJ)": -46.2, "r²SCAN-D4": -60.7, "CCSD(T)": -55.2, "range": "21.4 kJ/mol, 39% of their mean size", "signs": "agree"}, "of_which_zero_point_kJ_mol": -11.1, "reaction_entropy_at_298_K_J_mol_K": 0.1, "ωB97M-V_reaction_free_energy_at_1_bar_kJ_mol": {"100 °C": -66.9, "200 °C": -66.8, "300 °C": -66.9, "400 °C": -67.0}, "paths": [{"whole_spin": "singlet", "tries": 192, "path": "The lowest found. A lower one may exist.", "stages": [{"saddle_between": "the reactants' complex and the products' complex, by descents in DFT", "imaginary_mode_cm-1": "896i", "enthalpy_over_the_free_reactants_at_298_K_kJ_mol": {"ωB97M-V": -9.1, "PW6B95-D3(BJ)": -3.5, "PBE0-D3(BJ)": -6.1, "r²SCAN-D4": -13.5, "range": "10.0 kJ/mol, 124% of their mean size", "signs": "agree"}, "of_which_zero_point_kJ_mol": -11.9, "entropy_at_298_K_J_mol_K": -158.4, "parting": ["Ta–I 3.01 Å, order 0.55", "H–O 1.44 Å, order 0.19"], "forming": ["Ta–O 1.98 Å, order 0.88", "H–I 1.74 Å, order 0.72"], "charge_on_the_first_reactants_atoms_e": -0.03, "structure_Å": "Ta 0.00 0.00 0.00; I -0.77 0.20 -2.52; I -2.21 1.90 0.76; I 1.44 2.22 -0.25; I 2.00 -1.65 -0.13; I -1.86 -1.89 0.38; C 0.14 -0.62 3.09; H 1.06 -1.21 2.97; H 0.20 -0.01 4.00; H -0.72 -1.31 3.14; O -0.01 0.24 1.96; H -1.12 1.15 1.90"}], "lowest_complexes_found": [{"what": "the reactants' complex", "enthalpy_over_the_free_reactants_at_298_K_kJ_mol": {"ωB97M-V": -79.6, "PW6B95-D3(BJ)": -74.5, "PBE0-D3(BJ)": -70.5, "r²SCAN-D4": -68.9, "range": "10.7 kJ/mol, 15% of their mean size", "signs": "agree"}, "entropy_at_298_K_J_mol_K": -151.6, "parting": ["Ta–I 2.70 Å, order 1.10", "H–O 0.97 Å, order 0.91"], "forming": ["Ta–O 2.30 Å, order 0.34", "H–I 2.75 Å, order 0.03"], "charge_on_the_first_reactants_atoms_e": -0.19}]}], "rates": {"°C": [100, 200, 300, 400], "log10_rate_constant_cm3_per_molecule_and_s": {"ωB97M-V": [-13.5, -13.6, -13.7, -13.7], "PW6B95-D3(BJ)": [-14.3, -14.2, -14.2, -14.1], "PBE0-D3(BJ)": [-13.9, -13.9, -13.9, -13.9], "r²SCAN-D4": [-12.9, -13.1, -13.3, -13.3], "range": [1.4, 1.1, 0.9, 0.8]}, "ωB97M-V_log10_chance_per_collision": [-4.1, -4.3, -4.3, -4.4], "ωB97M-V_limited_at_300_°C_by": "a saddle", "ωB97M-V_tunnelling_factor_at_the_highest_saddle": [1.0, 1.0, 1.0, 1.0]}, "run_times": ["search over shapes, conformers and spins, with the learned potential OrbMol-v2, 4 runs (2 to 10 atoms): 7 to 43 s each on 4 vCPUs (AMD EPYC, Intel Xeon).", "ωB97X-D3(BJ) relaxations and vibrations, and single points in four functionals, in PySCF, 2 runs (6 to 10 atoms): 1,069 to 2,416 s each on 8 vCPUs (AMD EPYC).", "ωB97X-D3(BJ) relaxations and vibrations, and single points in four functionals, in PySCF, 2 runs (2 to 6 atoms): 11 to 31 s each on 4 vCPUs (AMD EPYC).", "search for a reaction's path, with the learned potential OrbMol-v2, 2 runs (12 atoms): 226 to 475 s each on 16 vCPUs (AMD EPYC).", "ωB97X-D3(BJ) saddle search and vibrations, and single points in four functionals, in PySCF (12 atoms): 3,923 s on 16 vCPUs (Intel Xeon).", "ωB97X-D3(BJ) relaxation of a complex, its vibrations, and single points in four functionals, in PySCF (12 atoms): 2,181 s on 16 vCPUs (AMD EPYC).", "CCSD(T) in a triple-zeta basis, and MP2 in that and a quadruple-zeta one, in PySCF, 2 runs (6 to 10 atoms): 3,998 to 4,507 s each on 32 vCPUs (AMD EPYC).", "CCSD(T) in a triple-zeta basis, and MP2 in that and a quadruple-zeta one, in PySCF, 2 runs (2 to 6 atoms): 5 to 21 s each on 4 vCPUs (AMD EPYC)."]}